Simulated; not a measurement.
{"formula": "Fr3PaSe8", "space_group": "I-42m", "property": "Bader charges", "method": {"name": "r²SCAN+rVV10, with Bader's analysis of the density", "program": "our DFT code", "known_error": "In our tests on over 100 crystals, our DFT code's and VASP's mean charges of an element differed by 0.01 e in the median, and by about 0.3 e at most, in perchlorates, where our DFT code's match a calculation with all the electrons."}, "notes": ["A Bader charge is not an oxidation state: in a salt it's usually smaller, and in an alloy it also counts how the atoms share the space.", "Our own script averages the atoms' charges, and gives any maximum of the density on a bond between two like atoms of a non-metal or metalloid to those atoms.", "The values leave out spin–orbit coupling.", "The remaining notes are on the crystal's structure and ground state.", "Nearly all the compounds of Fr from which the hull is built are copies of like elements' compounds, so a missing competing phase is likelier than usual.", "Few compounds of Pa have been made, so a missing competing phase is likelier than usual.", "The gap in r²SCAN+rVV10 is typically 20 to 30% too narrow, by our tests.", "With spin–orbit coupling a gap in r²SCAN+rVV10 is usually too narrow, so it needn't be nearer the real one than the gap without."], "values": {"mean_charges_e": {"Fr": 0.82, "Pa": 2.12, "Se": -0.57}, "mean_basin_volumes_Å3": {"Fr": 43.7, "Pa": 19.4, "Se": 36.4}}, "structure": {"cell": {"a": 9.305, "c": 10.203}, "sites": [["Fr", "2a", 0, 0, 0], ["Fr", "4d", 0, 0.5, 0.25], ["Pa", "2b", 0, 0, 0.5], ["Se", "8i", 0.1377, 0.1377, 0.2887], ["Se", "8i", 0.2182, 0.2182, 0.4966]], "relaxed_in": "r²SCAN+rVV10", "starting_structure": "a guess, made by putting other elements into another crystal's structure, with its cell estimated from like compounds, by learned potentials and a fit to DFT's volumes"}, "ground_state": {"method": "r²SCAN+rVV10", "program": "our DFT code", "energy_above_hull_meV_per_atom": 0, "magnetic_order": "none"}, "run_times": {"this_property": ["Our DFT code, r²SCAN+rVV10 single point with Bader charges (12 atoms, 5×5×5 k-mesh): 97 s on 4 vCPUs (Intel Xeon)."]}}